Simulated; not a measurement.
{"formula": "Tl2Po5", "space_group": "C2/m", "property": "Bader charges", "method": {"name": "r²SCAN+rVV10, with Bader's analysis of the density", "program": "our DFT code", "known_error": "In our tests on over 100 crystals, our DFT code's and VASP's mean charges of an element differed by 0.01 e in the median, and by about 0.3 e at most, in perchlorates, where our DFT code's match a calculation with all the electrons."}, "notes": ["Sites are numbered by element in the order of the structure's list, and are given only where an element's atoms differ by 0.05 e or more.", "A Bader charge is not an oxidation state: in a salt it's usually smaller, and in an alloy it also counts how the atoms share the space.", "Our own script averages the atoms' charges, and gives any maximum of the density on a bond between two like atoms of a non-metal or metalloid to those atoms.", "Electrons between the atoms, as in an electride, count as an atom's unless the density has a maximum there.", "The values leave out spin–orbit coupling.", "The remaining notes are on the crystal's structure and ground state.", "Nearly all the compounds of Po from which the hull is built are copies of like elements' compounds, so a missing competing phase is likelier than usual."], "values": {"mean_charges_e": {"Tl": 0.39, "Po": -0.15}, "charges_of_unlike_sites_e": {"Po1": 0.07, "Po2": -0.21}, "mean_basin_volumes_Å3": {"Tl": 32.7, "Po": 39.1}}, "structure": {"cell": {"a": 11.466, "b": 8.726, "c": 5.71, "beta": 114.13}, "sites": [["Tl", "4i", 0.283, 0, 0.6163], ["Po", "2a", 0, 0, 0], ["Po", "8j", 0.1089, 0.2695, 0.7779]], "relaxed_in": "r²SCAN+rVV10", "starting_structure": "a guess, made by putting other elements into another crystal's structure, with its cell estimated from like compounds, by learned potentials and a fit to DFT's volumes"}, "ground_state": {"method": "r²SCAN+rVV10", "program": "our DFT code", "energy_above_hull_meV_per_atom": 38, "magnetic_order": "none"}, "run_times": {"this_property": ["Our DFT code, r²SCAN+rVV10 single point with Bader charges (7 atoms, 384 k-points): 12 s on 16 vCPUs (AMD EPYC)."]}}